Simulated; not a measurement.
{"material": "amorphous Si₆₈Sc₁₄Mg₁₀Al₈ oxynitride with 23% N", "family": "silicate, aluminate and oxynitride glasses", "design": {"Al": 8, "Mg": 10, "Sr": 0, "La": 0, "Y": 0, "Sc": 14, "Ta": 0, "Ti": 0, "nitrogen": 23}, "nominal_atomic_percent": {"Si": 26.1, "Sc": 5.37, "Mg": 3.84, "Al": 3.07, "O": 47.45, "N": 14.17}, "method": "One small cell of this glass, which a learned potential quenched from the melt. r²SCAN in the DFT code relaxed the atoms without spin, in a cell whose volume the potential had set, and HSE06 was run on the result. A gap lies between a cell's highest filled and lowest empty levels at Γ, so tail and defect states count. The formation energy is from the elements' crystals and O₂ and N₂ molecules, with no correction. The quench is many orders of magnitude faster than any real melt's, and the glass has no hydrogen or pores, so a deposited film may be denser or lighter. This composition may crystallise, unmix or lose nitrogen when it is really melted.", "check_against_measurements": "None of these values has been checked against measurements.", "atoms_in_the_cell": {"Al": 3, "Mg": 3, "N": 11, "O": 37, "Sc": 4, "Si": 20}, "shows_crystalline_order": false, "formation_energy_ev_per_atom": -2.562, "r2scan_gap_ev": 3.806, "hse06_gap_ev": 4.797, "relaxation": {"converged": true, "steps": 11, "energy_change_ev": -0.166, "largest_force_left_ev_per_angstrom": 0.014}, "structure_from_the_learned_potential": {"cubic_cell_side_angstrom": 9.961, "positions_angstrom": {"Al": [[4.118, 3.182, 6.2], [8.258, 4.677, 7.557], [3.206, 5.274, 1.678]], "Mg": [[2.229, 7.326, 3.668], [3.78, 0.088, 5.42], [4.512, 0.494, 9.014]], "N": [[5.449, 8.193, 2.122], [0.315, 3.058, 9.363], [7.824, 9.451, 1.218], [6.143, 1.79, 2.532], [5.288, 6.762, 7.444], [5.73, 8.658, 9.49], [8.774, 1.168, 3.157], [2.377, 3.841, 5.803], [9.062, 0.406, 8.708], [9.227, 0.21, 5.768], [5.493, 2.195, 9.914]], "O": [[9.801, 2.696, 5.045], [5.197, 2.377, 7.322], [4.244, 3.839, 1.842], [5.887, 9.792, 4.389], [7.149, 2.013, 5.114], [2.571, 7.003, 1.768], [0.381, 5.258, 4.615], [9.643, 8.073, 7.289], [3.682, 8.609, 4.095], [9.778, 8.006, 9.896], [1.458, 6.556, 8.357], [7.788, 2.902, 8.175], [4.79, 4.85, 5.559], [1.964, 9.513, 6.123], [6.171, 4.586, 8.527], [1.282, 0.544, 3.811], [0.462, 0.236, 1.221], [8.2, 2.009, 0.677], [6.759, 4.237, 1.467], [0.445, 8.065, 4.389], [4.595, 9.337, 7.13], [9.296, 4.787, 1.349], [5.892, 7.209, 4.778], [4.298, 6.063, 0.077], [2.977, 9.072, 9.167], [7.407, 5.499, 6.154], [7.218, 8.854, 7.164], [8.821, 5.9, 8.631], [3.653, 4.523, 8.018], [4.48, 1.946, 4.897], [2.768, 6.668, 5.806], [7.953, 5.998, 3.21], [3.053, 5.417, 3.548], [7.385, 6.75, 0.806], [1.881, 4.615, 0.63], [0.889, 2.674, 2.151], [9.932, 4.312, 6.979]], "Sc": [[2.683, 8.081, 7.397], [3.821, 8.009, 0.706], [8.945, 6.576, 4.705], [1.618, 4.483, 8.416]], "Si": [[9.889, 7.076, 8.591], [0.423, 1.171, 2.561], [8.933, 2.082, 9.175], [8.734, 9.465, 7.253], [8.688, 1.552, 4.815], [5.88, 6.093, 5.948], [5.894, 1.468, 4.192], [0.676, 3.97, 5.53], [6.079, 2.926, 8.558], [0.525, 3.746, 0.956], [5.251, 8.375, 3.754], [6.641, 8.216, 0.932], [0.732, 9.537, 5.047], [5.579, 3.072, 1.438], [3.115, 5.262, 5.131], [7.826, 5.438, 1.698], [5.788, 8.403, 7.828], [4.801, 5.527, 8.602], [9.279, 9.491, 0.282], [7.607, 1.08, 1.898]]}}, "structure_relaxed_by_dft": {"cubic_cell_side_angstrom": 9.961, "positions_angstrom": {"Al": [[4.132, 3.233, 6.28], [8.168, 4.701, 7.578], [3.167, 5.223, 1.745]], "Mg": [[2.21, 7.319, 3.645], [3.817, 0.067, 5.406], [4.542, 0.464, 9.043]], "N": [[5.439, 8.212, 2.092], [0.34, 3.035, 9.352], [7.824, 9.473, 1.217], [6.158, 1.819, 2.546], [5.332, 6.748, 7.409], [5.747, 8.665, 9.463], [8.778, 1.169, 3.164], [2.331, 3.859, 5.9], [9.063, 0.397, 8.735], [9.247, 0.216, 5.775], [5.461, 2.239, 9.922]], "O": [[9.767, 2.704, 5.06], [5.224, 2.331, 7.327], [4.244, 3.835, 1.904], [5.817, 9.813, 4.377], [7.14, 1.98, 5.13], [2.617, 6.947, 1.761], [0.37, 5.259, 4.647], [9.73, 8.12, 7.328], [3.654, 8.587, 4.076], [9.793, 7.995, 9.927], [1.429, 6.504, 8.388], [7.798, 2.849, 8.176], [4.755, 4.865, 5.533], [1.985, 9.563, 6.117], [6.255, 4.572, 8.457], [1.282, 0.559, 3.812], [0.478, 0.241, 1.232], [8.245, 2.039, 0.709], [6.744, 4.277, 1.432], [0.454, 8.07, 4.398], [4.603, 9.304, 7.122], [9.302, 4.796, 1.305], [5.882, 7.221, 4.732], [4.343, 6.029, 0.004], [2.98, 9.05, 9.161], [7.405, 5.504, 6.081], [7.25, 8.851, 7.147], [8.73, 5.984, 8.576], [3.746, 4.454, 7.974], [4.466, 1.987, 4.917], [2.754, 6.687, 5.869], [7.965, 5.998, 3.177], [2.954, 5.391, 3.606], [7.388, 6.769, 0.794], [1.899, 4.579, 0.62], [0.87, 2.686, 2.154], [9.878, 4.321, 7.022]], "Sc": [[2.631, 8.124, 7.43], [3.839, 7.93, 0.652], [8.931, 6.561, 4.675], [1.659, 4.458, 8.381]], "Si": [[9.879, 7.071, 8.608], [0.419, 1.185, 2.565], [8.946, 2.07, 9.188], [8.764, 9.471, 7.268], [8.675, 1.542, 4.817], [5.868, 6.104, 5.893], [5.866, 1.49, 4.204], [0.628, 3.977, 5.583], [6.095, 2.904, 8.562], [0.529, 3.739, 0.935], [5.213, 8.39, 3.713], [6.647, 8.237, 0.918], [0.748, 9.539, 5.044], [5.583, 3.098, 1.455], [3.057, 5.278, 5.186], [7.838, 5.452, 1.659], [5.809, 8.392, 7.812], [4.86, 5.511, 8.549], [9.294, 9.481, 0.311], [7.612, 1.094, 1.907]]}}, "run_times": ["a learned potential's quench at 7 K/ps in LAMMPS, 4 melts to a run, 4 runs (399 to 401 atoms): 3,622 to 3,693 s each on 4 vCPUs (AMD EPYC, Intel Xeon).", "a learned potential's quench of 6 small cells in LAMMPS (78 atoms): 374 s on 4 vCPUs (AMD EPYC).", "r²SCAN relaxation, 6 runs (78 to 81 atoms): 25 to 59 s each on 16 vCPUs (Intel Xeon).", "r²SCAN single point, 6 runs (78 to 81 atoms): 7 to 13 s each on 16 vCPUs (Intel Xeon).", "HSE06 single point, 6 runs (78 to 81 atoms): 17 to 40 s each on 16 vCPUs (Intel Xeon)."]}